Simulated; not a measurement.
{"title": "A radical breaks one of a surface atom's bonds (the etchant: Br; the surface: Ge(110), with one H on each top Ge atom; the site: 1; the bond: to *GeH (a chain bond); the atom's end groups: Br; the atom's bonds to the solid: 3; the atom that the radical attacks: the reacting one)", "sort": "a radical breaks one of a surface atom's bonds", "series": [{"series": "A radical breaks one of a surface atom's bonds (the etchant: Br; the surface: Ge(110), with one H on each top Ge atom; the site: 1; the atom's end groups: Br; the atom's bonds to the solid: 3; the atom that the radical attacks: the reacting one; the kind of bond: one to the solid)", "what_changes": "the bond", "here": "to *GeH (a chain bond)"}, {"series": "A radical breaks one of a surface atom's bonds (the etchant: Br; the atom's end groups: Br; the atom's bonds to the solid: 3; the atom that the radical attacks: the reacting one; the kind of bond: one to the solid)", "what_changes": "the surface and its site, and where an atom has unlike bonds the one that breaks", "here": "Ge(110), with one H on each top Ge atom; site 1; (*Ge)(*GeH)₂GeBr; bond to *GeH (a chain bond)"}, {"series": "A radical breaks one of a surface atom's bonds (the etchant: Br; the surface: Ge(110), with one H on each top Ge atom; the site: 1; the atom's end groups at first: Br; the atom that the radical attacks: the reacting one; the kind of bond: one to the solid; the earlier steps' gas: HBr)", "what_changes": "the number of earlier steps on that atom, and where an atom has unlike bonds the one that breaks", "here": "0, (*Ge)(*GeH)₂GeBr, bond to *GeH (a chain bond)"}, {"series": "A radical breaks one of a surface atom's bonds (the etchant: X; the surface: Ge(110), with one H on each top Ge atom; the site: 1; the bond: to *GeH (a chain bond); the atom's end groups: X; the atom's bonds to the solid: 3; the atom that the radical attacks: the reacting one)", "what_changes": "the halogen X", "here": "Br"}], "method": "The structures were to be converged with r²SCAN+rVV10 on a slab, in the DFT code, after any search for them with a learned potential.", "no_result": "The search with the potential found no path. Nor did the potential find a product that holds together.", "run_times": ["r²SCAN+rVV10 relaxation, with the learned potential PET-MAD choosing the steps, 4 runs (84 to 85 atoms): 66 to 561 s each on 16 vCPUs (AMD EPYC, Intel Xeon).", "r²SCAN+rVV10 single point, with a search for lower electronic states, 4 runs (84 to 85 atoms): 147 to 353 s each on 16 vCPUs (Intel Xeon, Intel Xeon 6975P-C).", "search for the step's paths with the learned potential PET-MAD and D3(BJ), 2 runs (85 atoms): 1,086 to 2,402 s each on 16 vCPUs (AMD EPYC, Intel Xeon).", "starts for a second search with the learned potential PET-MAD and D3(BJ), 2 runs (85 atoms): 121 to 168 s each on 8 vCPUs (AMD EPYC).", "searches for saddles and their ends with a learned potential, and not DFT, 2 runs (85 atoms): 107 to 220 s each on one shared H100.", "search for the lowest product with the learned potential PET-MAD and D3(BJ), 2 runs (85 atoms): 129 to 163 s each on 16 vCPUs (AMD EPYC, Intel Xeon).", "r²SCAN+rVV10 relaxation of a molecule in the DFT code, with the learned potential PET-MAD choosing the steps (1 atoms): 67 s on 8 vCPUs (AMD EPYC).", "r²SCAN+rVV10 single point of a molecule in the DFT code, with a search for lower electronic states (1 atoms): 63 s on 8 vCPUs (AMD EPYC).", "rev-vdW-DF2 single point of a molecule in the DFT code, with a search for lower electronic states (1 atoms): 55 s on 8 vCPUs (AMD EPYC).", "RPBE single point of a molecule in the DFT code, with a search for lower electronic states (1 atoms): 26 s on 8 vCPUs (AMD EPYC).", "HSE06-D3(BJ) single point of a molecule in the DFT code, with a search for lower electronic states (1 atoms): 24 s on 8 vCPUs (AMD EPYC).", "rev-vdW-DF2 single point, with a search for lower electronic states, 2 runs (84 to 85 atoms): 90 to 333 s each on 16 vCPUs (AMD EPYC, Intel Xeon).", "RPBE single point, with a search for lower electronic states, 2 runs (84 to 85 atoms): 112 to 202 s each on 16 vCPUs (AMD EPYC, Intel Xeon).", "HSE06-D3(BJ) single point, with a search for lower electronic states, 2 runs (84 to 85 atoms): 21 to 24 s each on one H100.", "r²SCAN+rVV10 force constants by finite differences in the DFT code, 2 runs (84 to 85 atoms): 673 to 1,414 s each on 16 vCPUs (AMD EPYC, Intel Xeon).", "r²SCAN+rVV10 force constants by finite differences in the DFT code (1 atoms): 67 s on 8 vCPUs (AMD EPYC).", "search for open lines to the bond with the learned potential PET-MAD and D3(BJ) (85 atoms): 435 s on 16 vCPUs (AMD EPYC).", "r²SCAN+rVV10 search for a direct attack in the DFT code, with the learned potential PET-MAD choosing the steps, 5 runs (85 atoms): 1,865 to 3,181 s each on 16 vCPUs (AMD EPYC, Intel Xeon)."]}